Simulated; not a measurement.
{"film": "amorphous In–Ga oxide (In:Ga = 2:1)", "defect": "one added O", "series": "Added O atoms in amorphous In–Ga oxide (In:Ga = 2:1), from site to site", "method": "Plane-wave PAW DFT in our DFT code, at the one k-point (¼, ¼, ¼) and at the film's own fixed lattice. r²SCAN found the structures, with the middle of a smooth cutoff at 330 eV in the searches and then at 540 eV. HSE06, DD-PBE0 and HISS are single points at those structures, at 510 eV. DD-PBE0 has 1/ε∞ = 0.259 of exact exchange, by the film's calculated ε∞, and HISS is a double range-separated hybrid. An even number of electrons was relaxed without spin, and then tested for a lower magnetic state in r²SCAN, but in the hybrids only at a peroxide's saddles with a narrow gap. \"HSE06, relaxed\" is no single point, but has each structure converged again in HSE06. At each charge DFT relaxed starting structures about the site. Where a first round of those gave a form of the wanted sort, with an even number of electrons, a learned potential proposed more. The lowest form of that sort was taken, which needn't be the lowest in the cell. Where hops were searched, it then settled, step by step, into any lower minimum that it reaches with its charge kept, either over less than 0.2 eV or, if that minimum is no hop away, by a way no higher than its lowest hop. The film wasn't annealed about it. At −2 the added O is an oxide ion like the rest, and is taken to be the one that is left over when all O are matched to the perfect film's sites by the least movement. At 0 two O are bonded, as a peroxide. The first starts lay within about 3.5 Å of the chosen O, and were followed wherever they relaxed to. The charge −1, which has one hole within 4.2 Å of the added O, was searched from their forms. A single hole counts as trapped if two atoms have at least 0.45 of its spin in r²SCAN, by Hirshfeld's moments. r²SCAN tends to spread a hole, and to distort the film too little about it. It may find none where a hybrid would, and the hybrids' single points may bind one too weakly. That, or a missed form, would make the correlation energy U too low. So a hole was also relaxed in HSE06 directly, with the metals pushed back from one O near the defect, and the spin set there. It began from r²SCAN's lowest minimum, or from the form with no hole, and r²SCAN's starts may include its result. In \"HSE06, relaxed\", levels and comparisons between sites take the lower of the two forms, unless that hole went over 4.2 Å away. Where it's over 0.1 eV the lower, those comparisons leave out the other methods' values that involve this charge, as a film's means always do. They leave out those values in every method where HSE06's hole didn't stay at the defect, and r²SCAN's lies over 0.2 eV above one that spread or went elsewhere. A hop moves the defect by over 1.5 Å, or changes which anions are bonded to each other. It keeps its charge all the way, and in r²SCAN has a barrier back of at least 0.15 eV. Ways on which the charge leaves for a band weren't aimed at, and don't count. An oxide ion often moves by pushing on the next, so any O within 3 Å of it may make that move. But where the spare's own place moves no more than 1.5 Å, it's called a rearrangement, and isn't ranked among the ion's hops. A peroxide's paths were searched without spin, so a lower one on which its two holes part would be missed. A hop's barrier is r²SCAN's highest saddle over the start, with no zero-point energy or correction for images. Where it has several, those within 0.1 eV of that one were tested too, and some lower ones, as where its prefactor is large. So was every saddle at which a peroxide's bond is over 1.6 Å long, or shared with a third O, as the hybrids raise those. Its rate adds the waiting time over any of them that lengthens the wait by a quarter or more in some method. An untested one may still be the slowest. A rate is along that one way, and counts no time in any minimum but the start. A hop's end may fall further. A single hop may be undone, so these aren't the activation energies of diffusion. Climbing-image nudged elastic bands (NEBs) ran towards the likeliest neighbouring minima. A saddle was sought at each hump, and any that converged was relaxed down both sides, until saddles, or NEBs with no hump, joined the two ends, or a few rounds had run. The lowest hops found are given, with each sort of end in turn. Rates are from harmonic transition-state theory with quantum modes and no thermal expansion, times Skodje and Truhlar's tunnelling factor for a parabolic barrier. A prefactor is one saddle's rate divided by exp(−barrier/kT), so it includes the zero-point energy, which the barrier leaves out. Every method's rate has r²SCAN's prefactor, in which any other mode within 15 cm⁻¹ of zero counts as 15. The modes are the whole cell's, at the lower cutoff. Structures and charges are r²SCAN's. A way that was still unjoined after a few rounds of NEBs was dropped, unless those put it under every joined hop, in which case more were run. In, Ga and Zn count as bonded to O, F or N within 2.65, 2.35 and 2.5 Å, and to Cl within 0.35 more. Two anions are bonded within 2.1 Å, or 2.3 with Cl. A metal's count of O leaves out an added O₂. Its bond to O is broken or made if it passes that length by 0.15 Å on both sides.", "film's_making": "The film is modelled by 8 cubic, periodic and stoichiometric cells of 180 atoms, with no surface and no hydrogen of their own. A learned potential cooled each from a melt, at 10 K/ps from 1,900 to 700 K, at no pressure. r²SCAN relaxed the cells to zero pressure, though a cube keeps a shear stress of about 1 GPa, and aged them: it put a vacancy (neutral, and +2) or a proton at each O, or a hydride beside each metal atom, relaxed, undid that and relaxed again, and kept any form that was over 0.04 eV lower with no O–O or metal–metal bond. A wider search can still find lower ones. A sputtered or ALD film isn't made so, and its structure may differ.", "known_errors": "At 14 sites of seven such defects in two compositions, r²SCAN's search was repeated with about twice the starts and paths. Two, of F and Cl in an O's place, found lower starts and hadn't ended. Of the others' 14 lowest barriers, eight stayed within 0.05 eV, and six fell, by 3 to 23%, so a lower hop is often missed. Converged again in cells four times as large, in r²SCAN at the lower cutoff, 13 barriers moved by 0.06 eV (root mean square; 4% of their mean), and one of them by about 20%. Another, which moves 26 atoms, didn't converge there. At the same structures, 94 r²SCAN barriers, none of them O₂'s, differed in VASP by 0.05 eV (root mean square; 4% of their mean), and the oxide ion's by 9%. Against the RPA at the same structures, 131 barriers of F, Cl, N₂ and the oxide ion differed by 8% in r²SCAN, 4% in HSE06, 5% in DD-PBE0 and 14% in HISS (root mean squares, over their mean of 1.3 eV). But 31 of a peroxide were on average 5% under the RPA's in r²SCAN, and 28% over it in HSE06, 33% in DD-PBE0 and 55% in HISS. These defects' prefactors weren't tested, and nor was the harmonic approximation.", "lab_check": "We know of no measured barrier or rate that is surely this defect's, so these values are unchecked.", "cell": {"atoms": "In48 Ga24 O108", "side_Å": 13.19, "film's_density_g/cm³": 6.44}, "site": "cell 3, site 81, an O that was chosen at random, apart from its cell's others", "charges": [{"charge": "−2", "start": {"it_is": "an oxide ion", "its_anions": [{"atom": "O", "its_metals_(and_how_many_O_each_has)": "Ga at 1.88 Å (5 O), In at 2.05 Å (5 O), In at 2.10 Å (5 O)", "Bader_charge_e": -1.32}]}, "other_charges'_lowest_forms,_with_electrons_at_the_conduction_edge": {"0": {"away_Å": 3.0, "over_this_start,_with_that_move_but_no_barrier_eV": {"r²SCAN": 1.24, "HSE06": 1.45, "DD-PBE0": 2.13, "HISS": 2.31, "HSE06, relaxed": 1.51}}, "−1": {"away_Å": 0.4, "over_this_start,_with_that_move_but_no_barrier_eV": {"r²SCAN": 0.87, "HSE06": 1.17, "DD-PBE0": 1.51, "HISS": 1.71, "HSE06, relaxed": 1.21}}}, "search": "22 relaxations at neighbouring places, 16 NEBs and 20 saddles, some of which may be the same", "hops": [{"hop": "the spare oxide ion moves on", "the_spare's_place_moves,_whichever_O_takes_it,_by_Å": 6.3, "saddles_on_the_way": 2, "film's_change": {"furthest_move": "O by 2.45 Å", "move_over_0.5_Å": "6 O, 2 In and 1 Ga", "bonds_broken": "6 In–O and 2 Ga–O", "bonds_made": "8 In–O and 1 Ga–O"}, "saddle": {"its_unstable_mode_moves_most": "O", "moving_O's_metals": "In at 2.05 Å (6 O), In at 2.12 Å (6 O), In at 2.43 Å (6 O)", "atoms_within_3.5_Å_of_the_moving_O_xyz": "O 0.00 0.00 0.00; In -0.17 1.70 1.14; In -0.25 -1.43 -1.54; In 2.14 -0.72 0.89; O 1.15 -2.35 0.19; O 2.56 0.53 -0.65; In 1.18 1.66 -1.84; O -2.27 0.89 1.52; O 1.86 1.03 1.95; O 0.61 0.00 -2.92; O -1.64 -2.49 -0.21; O 0.82 2.93 -0.27; In -2.54 -1.22 1.39; O -1.90 2.44 -1.13", "imaginary_wavenumber_cm⁻¹": 97}, "end": {"it_is": "an oxide ion", "its_anions": [{"atom": "O", "its_metals_(and_how_many_O_each_has)": "In at 2.09 Å (6 O), In at 2.10 Å (7 O), In at 2.10 Å (5 O)", "Bader_charge_e": -1.26}]}, "end_over_the_start_eV": {"r²SCAN": 0.34, "HSE06": 0.18, "DD-PBE0": 0.17, "HISS": -0.04, "HSE06, relaxed": 0.17}, "barrier_eV": {"r²SCAN": 0.6, "HSE06": 0.59, "DD-PBE0": 0.59, "HISS": 0.57, "HSE06, relaxed": 0.58}, "barrier's_range_across_methods": {"eV": 0.03, "percent_of_their_mean": 5}, "zero-point_change_eV": 0.01, "other_saddles_that_slow_it": [{"over_r²SCAN's_highest_eV": {"r²SCAN": -0.05, "HSE06": -0.18, "DD-PBE0": -0.19, "HISS": -0.33}, "imaginary_wavenumber_cm⁻¹": 35, "zero-point_change_eV": 0.06, "prefactor_THz": {"100 °C": 0.56, "250 °C": 0.75, "400 °C": 0.86}}], "rates": {"100 °C": {"prefactor_THz": 2.9, "log10_of_the_rate_per_second": {"r²SCAN": 4.1, "HSE06": 4.5, "DD-PBE0": 4.5, "HISS": 4.8, "HSE06, relaxed": 4.6}, "range_in_decades": 0.7}, "250 °C": {"prefactor_THz": 3.2, "log10_of_the_rate_per_second": {"r²SCAN": 6.4, "HSE06": 6.8, "DD-PBE0": 6.8, "HISS": 7.0, "HSE06, relaxed": 6.9}, "range_in_decades": 0.7}, "400 °C": {"prefactor_THz": 3.3, "log10_of_the_rate_per_second": {"r²SCAN": 7.6, "HSE06": 8.1, "DD-PBE0": 8.1, "HISS": 8.3, "HSE06, relaxed": 8.1}, "range_in_decades": 0.6}}, "notes": ["Its rates count the other saddle given too, while the barrier and the prefactor beside them are those of r²SCAN's highest alone. A height over it is from single points at both saddles, as the search left them, with spin tested only at a narrow gap. Relaxed HSE06 takes HSE06's."]}, {"hop": "the spare oxide ion moves on", "the_spare's_place_moves,_whichever_O_takes_it,_by_Å": 3.59, "saddles_on_the_way": 1, "film's_change": {"furthest_move": "O by 1.90 Å", "move_over_0.5_Å": "13 O, 2 Ga and 2 In", "bonds_broken": "7 In–O and 1 Ga–O", "bonds_made": "6 In–O and 3 Ga–O"}, "saddle": {"its_unstable_mode_moves_most": "O", "moving_O's_metals": "Ga at 1.93 Å (5 O), In at 2.05 Å (5 O), In at 2.54 Å (6 O)", "atoms_within_3.5_Å_of_the_moving_O_xyz": "O 0.00 0.00 0.00; Ga -1.43 -1.01 0.81; In -0.39 0.13 -2.01; O 0.05 -1.96 1.58; In 1.36 -0.37 2.12; O -1.82 0.63 1.66; O 2.06 1.75 -0.26; In -1.08 2.48 0.42; O -2.46 -1.30 -0.77; O -0.32 2.35 -1.66; In 0.97 -2.80 -0.28; O -0.01 -1.90 -2.35; O 0.86 1.53 2.70; O 2.65 -1.73 -1.03; O 1.55 0.77 -2.90; Ga 1.52 2.34 -1.91; In 3.36 0.10 -0.44", "imaginary_wavenumber_cm⁻¹": 119}, "end": {"it_is": "an oxide ion", "its_anions": [{"atom": "O", "its_metals_(and_how_many_O_each_has)": "Ga at 1.88 Å (5 O), In at 2.00 Å (5 O), In at 2.07 Å (5 O)", "Bader_charge_e": -1.29}]}, "end_over_the_start_eV": {"r²SCAN": 0.2, "HSE06": 0.03, "DD-PBE0": 0.02, "HISS": -0.14, "HSE06, relaxed": 0.05}, "barrier_eV": {"r²SCAN": 0.81, "HSE06": 0.77, "DD-PBE0": 0.76, "HISS": 0.68, "HSE06, relaxed": 0.78}, "barrier's_range_across_methods": {"eV": 0.13, "percent_of_their_mean": 17}, "zero-point_change_eV": 0.03, "rates": {"100 °C": {"prefactor_THz": 4.4, "log10_of_the_rate_per_second": {"r²SCAN": 1.7, "HSE06": 2.3, "DD-PBE0": 2.4, "HISS": 3.4, "HSE06, relaxed": 2.1}, "range_in_decades": 1.7}, "250 °C": {"prefactor_THz": 5.4, "log10_of_the_rate_per_second": {"r²SCAN": 4.9, "HSE06": 5.3, "DD-PBE0": 5.4, "HISS": 6.1, "HSE06, relaxed": 5.2}, "range_in_decades": 1.2}, "400 °C": {"prefactor_THz": 5.8, "log10_of_the_rate_per_second": {"r²SCAN": 6.7, "HSE06": 7.0, "DD-PBE0": 7.1, "HISS": 7.7, "HSE06, relaxed": 6.9}, "range_in_decades": 1.0}}, "notes": ["Much of the cell rearranges on the way, so its barrier and prefactor may depend strongly on the cell's size."]}], "barriers_of_the_other_hops_that_were_found,_in_r²SCAN_at_the_lower_cutoff_eV": [0.92, 1.17, 1.41, 1.53]}, {"charge": "0", "start": {"it_is": "a peroxide ion", "bonds": ["O–O at 1.475 Å"], "its_anions": [{"atom": "O", "its_metals_(and_how_many_O_each_has)": "Ga at 2.02 Å (5 O), Ga at 2.02 Å (5 O), In at 2.30 Å (6 O)", "Bader_charge_e": -0.76}, {"atom": "O", "its_metals_(and_how_many_O_each_has)": "In at 2.20 Å (5 O), In at 2.21 Å (6 O)", "Bader_charge_e": -0.64}]}, "other_charges'_lowest_forms,_with_electrons_at_the_conduction_edge": {"−1": {"away_Å": 3.0, "over_this_start,_with_that_move_but_no_barrier_eV": {"r²SCAN": -0.37, "HSE06": -0.28, "DD-PBE0": -0.61, "HISS": -0.6, "HSE06, relaxed": -0.3}}, "−2": {"away_Å": 3.0, "over_this_start,_with_that_move_but_no_barrier_eV": {"r²SCAN": -1.24, "HSE06": -1.45, "DD-PBE0": -2.13, "HISS": -2.31, "HSE06, relaxed": -1.51}}}, "search": "36 relaxations at neighbouring places, 16 NEBs and 19 saddles, some of which may be the same", "hops": [{"hop": "the O–O bond passes to another pair of O", "saddles_on_the_way": 3, "film's_change": {"furthest_move": "O by 1.57 Å", "move_over_0.5_Å": "7 O, 2 Ga and 1 In", "bonds_broken": "2 In–O and 2 Ga–O", "bonds_made": "3 In–O and 5 Ga–O"}, "saddle": {"its_unstable_mode_moves_most": "O", "bonds": ["O–O at 1.955 Å"], "its_anions": [{"atom": "O", "its_metals_(and_how_many_O_each_has)": "Ga at 1.87 Å (4 O), Ga at 1.95 Å (5 O), In at 2.29 Å (7 O)", "Bader_charge_e": -1.05}, {"atom": "O", "its_metals_(and_how_many_O_each_has)": "In at 2.13 Å (6 O), In at 2.15 Å (5 O)", "Bader_charge_e": -0.67}], "moving_O's_metals": "In at 2.13 Å (6 O), In at 2.15 Å (5 O)", "atoms_within_3.5_Å_of_the_moving_O_xyz": "O 0.00 0.00 0.00; O -0.96 -0.79 1.51; O 0.91 1.08 -1.56; In -0.75 1.93 0.51; In 0.68 -1.11 -1.71; O 2.74 -0.07 -0.02; Ga -0.71 -2.58 1.00; O 1.27 2.46 0.96; O 1.13 -2.63 0.92; O -2.71 1.23 0.50; Ga 2.50 1.17 1.31; O -0.96 -0.57 -2.92; Ga -2.79 -0.15 1.71; O -1.67 -2.77 -0.57; O 1.75 0.11 2.79; O -1.57 2.52 -1.49; O -0.80 1.72 2.78", "imaginary_wavenumber_cm⁻¹": 318}, "end": {"it_is": "a peroxide ion", "bonds": ["O–O at 1.487 Å"], "its_anions": [{"atom": "O", "its_metals_(and_how_many_O_each_has)": "Ga at 2.10 Å (6 O), In at 2.33 Å (6 O)", "Bader_charge_e": -0.7}, {"atom": "O", "its_metals_(and_how_many_O_each_has)": "In at 2.09 Å (4 O), In at 2.16 Å (6 O)", "Bader_charge_e": -0.7}]}, "end_over_the_start_eV": {"r²SCAN": -0.44, "HSE06": -0.39, "DD-PBE0": -0.39, "HISS": -0.3}, "barrier_eV": {"r²SCAN": 0.77, "HSE06": 1.32, "DD-PBE0": 1.37, "HISS": 1.85, "HSE06, relaxed": 1.33}, "barrier's_range_across_methods": {"eV": 1.08, "percent_of_their_mean": 81}, "zero-point_change_eV": -0.11, "rates": {"100 °C": {"prefactor_THz": 170.0, "log10_of_the_rate_per_second": {"r²SCAN": 3.8, "HSE06": -3.6, "DD-PBE0": -4.3, "HISS": -10.8, "HSE06, relaxed": -3.8}, "range_in_decades": 14.5}, "250 °C": {"prefactor_THz": 100.0, "log10_of_the_rate_per_second": {"r²SCAN": 6.5, "HSE06": 1.3, "DD-PBE0": 0.8, "HISS": -3.8, "HSE06, relaxed": 1.2}, "range_in_decades": 10.4}, "400 °C": {"prefactor_THz": 80.0, "log10_of_the_rate_per_second": {"r²SCAN": 8.1, "HSE06": 4.0, "DD-PBE0": 3.7, "HISS": 0.0, "HSE06, relaxed": 3.9}, "range_in_decades": 8.1}}, "notes": ["At the end, relaxing in HSE06 led to another structure, with a move of 0.5 Å, so that has no value."]}], "barriers_of_the_other_hops_that_were_found,_in_r²SCAN_at_the_lower_cutoff_eV": [1.0, 1.68, 2.04, 2.43], "notes": ["r²SCAN's search also met a minimum 0.46 eV under the start, with the defect 3.0 Å away and 11 of the atoms moved by over 0.5 Å.", "In r²SCAN, HSE06, DD-PBE0, HISS and relaxed HSE06, another charge's lowest form lies under the top of every hop that was found, so it may sooner change its charge in a film that has free electrons. Doing so in place may take more."]}], "note_on_the_runs": "A run of rough relaxations has up to four, with the time of all and the steps of the longest.", "run_times": ["rough r²SCAN relaxations of a search, in our DFT code, 15 runs (181 atoms): 250 to 1,420 s each on 4 vCPUs (AMD EPYC, Intel Xeon).", "rough r²SCAN bands, with their saddles and descents, in our DFT code, 32 runs (181 atoms): 171 to 5,519 s each on 4 vCPUs (AMD EPYC, Intel Xeon).", "r²SCAN saddle search and single point, in our DFT code, 3 runs (181 atoms): 299 to 417 s each on 8 vCPUs (AMD EPYC, Intel Xeon).", "single points in HSE06, DD-PBE0, HISS, with the search for lower states, in our DFT code, 6 runs (181 atoms): 39 to 57 s each on one H100.", "HSE06 saddle search and single point, in our DFT code, 3 runs (181 atoms): 29 to 40 s each on one H100.", "r²SCAN relaxation and single point, in our DFT code, 3 runs (181 atoms): 226 to 458 s each on 8 vCPUs (Intel Xeon).", "HSE06 relaxation and single point, in our DFT code, 3 runs (181 atoms): 24 to 28 s each on one H100.", "the whole cell's rough r²SCAN force constants, by finite differences, in our DFT code, 6 runs (181 atoms): 205 to 284 s each on one H100.", "single points in r²SCAN, HSE06, DD-PBE0, HISS, with the search for lower states, in our DFT code, 2 runs (181 atoms): 49 to 52 s each on one H100."]}